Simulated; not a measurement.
{"series": "Core-level shifts of the host's atoms around a guest on a site of In in bixbyite In₂O₃", "what_changes": "the guest and the charge, and with them at times the shape or the kind of site", "about": "These values are gathered from the members' own records, and the series may have further members that aren't given here. A pair of members is compared in the methods that have both. The methods disagree on it if two put it in opposite orders, each by more than any stated margin, and it's otherwise too close to tell if one is within that margin. Signs are counted likewise. A percentage is null where the mean size is within the margin. Agreement between methods doesn't show that they're right.", "quantities": [{"quantity": "the In 3d shift of the defect's own In, or else of the one whose bonds it changes most, or if our count of bonds finds none, of the one within 5.5 Å that has the largest initial-state shift, against its own site in the perfect crystal (or, if it's on none, the mean of the sites), in eV", "methods_and_checks": ["Each is a ΔSCF shift in VASP, with a whole core hole, on r²SCAN's structure in a cell of 160 sites, and is positive for a higher binding energy. A small v is a vacancy. This method missed its lab check: r²SCAN's shifts of hosts' atoms were a mean 56% off those measured for the same bonds at surfaces, at interfaces and in films, mostly too large at charged defects and too small at neutral ones, and its shifts of guests were 89% off. That of Si–H in silicon had the wrong sign, and no metal's line was checked."], "members": [{"member": "Ag_In(+2)", "note": "The In is on or near a site of its own, 3.4 Å from the nearest part of the defect, and has 6 O at 2.12 to 2.29 Å. It was chosen for its initial-state shift. The site of In that holds Ag is of kind 1 of 2, which has 6 O at 2.18 Å in the perfect crystal.", "r²SCAN": 0.67, "HSE06": 0.74, "PBEsol": 0.63}, {"member": "Ag_In(0)", "note": "The In is on or near a site of its own, 3.9 Å from the nearest part of the defect, and has 6 O at 2.06 to 2.25 Å. It was chosen for its initial-state shift. The site of In that holds Ag is of kind 2 of 2, which has 6 O at 2.13 to 2.23 Å in the perfect crystal.", "r²SCAN": -0.2, "HSE06": -0.19, "PBEsol": -0.18}, {"member": "Al_In(0)", "note": "The In is on or near a site of its own, 5.1 Å from the nearest part of the defect, and has 6 O at 2.17 to 2.20 Å. It was chosen for its initial-state shift. The site of In that holds Al is of kind 1 of 2, which has 6 O at 2.18 Å in the perfect crystal.", "r²SCAN": 0.04, "HSE06": 0.04, "PBEsol": 0.04}, {"member": "As_In(+2)", "note": "The In is on or near a site of its own, 3.3 Å from the nearest part of the defect, and has 6 O at 2.10 to 2.35 Å. It was chosen for its initial-state shift. The site of In that holds As is of kind 1 of 2, which has 6 O at 2.18 Å in the perfect crystal.", "r²SCAN": 0.85, "HSE06": 0.87, "PBEsol": 0.81}, {"member": "Au_In(+2)", "note": "The In is on or near a site of its own, 3.4 Å from the nearest part of the defect, and has 6 O at 2.11 to 2.29 Å. It was chosen for its initial-state shift. The site of In that holds Au is of kind 1 of 2, which has 6 O at 2.18 Å in the perfect crystal.", "r²SCAN": 0.73, "HSE06": 0.77, "PBEsol": 0.69}, {"member": "Au_In(0)", "note": "The In is on or near a site of its own, 3.9 Å from the nearest part of the defect, and has 6 O at 2.05 to 2.25 Å. It was chosen for its initial-state shift. The site of In that holds Au is of kind 2 of 2, which has 6 O at 2.13 to 2.23 Å in the perfect crystal. Another In's initial-state shift in r²SCAN is the other way, +0.18 eV against this one's -0.20.", "r²SCAN": -0.21, "HSE06": -0.21, "PBEsol": -0.19}, {"member": "Be_In(-1)", "note": "The In is on or near a site of its own, 4.1 Å from the nearest part of the defect, and has 6 O at 2.09 to 2.23 Å. It was chosen for its initial-state shift. The site of In that holds Be is of kind 2 of 2, which has 6 O at 2.13 to 2.23 Å in the perfect crystal.", "r²SCAN": -0.71, "HSE06": -0.73, "PBEsol": -0.66}, {"member": "Bi_In(+2)", "note": "The In is on or near a site of its own, 3.4 Å from the nearest part of the defect, and has 6 O at 2.10 to 2.30 Å. It was chosen for its initial-state shift. The site of In that holds Bi is of kind 1 of 2, which has 6 O at 2.18 Å in the perfect crystal.", "r²SCAN": 0.83, "HSE06": 0.86, "PBEsol": 0.79}, {"member": "Ca_In(-1)", "note": "The In is on or near a site of its own, 3.4 Å from the nearest part of the defect, and has 6 O at 2.14 to 2.26 Å. It was chosen for its initial-state shift. The site of In that holds Ca is of kind 1 of 2, which has 6 O at 2.18 Å in the perfect crystal.", "r²SCAN": -0.42, "HSE06": -0.43, "PBEsol": -0.4}, {"member": "Cd_In(-1)", "note": "The In is on or near a site of its own, 3.4 Å from the nearest part of the defect, and has 6 O at 2.14 to 2.20 Å. It was chosen for its initial-state shift. The site of In that holds Cd is of kind 2 of 2, which has 6 O at 2.13 to 2.23 Å in the perfect crystal.", "r²SCAN": -0.43, "HSE06": -0.44, "PBEsol": -0.41}, {"member": "Ga_In(0)", "note": "The In is on or near a site of its own, 5.1 Å from the nearest part of the defect, and has 6 O at 2.18 to 2.20 Å. It was chosen for its initial-state shift. The site of In that holds Ga is of kind 1 of 2, which has 6 O at 2.18 Å in the perfect crystal.", "r²SCAN": 0.03, "HSE06": 0.03, "PBEsol": 0.03}, {"member": "Ge_In(+1)", "note": "The In is on or near a site of its own, 3.3 Å from the nearest part of the defect, and has 6 O at 2.11 to 2.29 Å. It was chosen for its initial-state shift. The site of In that holds Ge is of kind 1 of 2, which has 6 O at 2.18 Å in the perfect crystal.", "r²SCAN": 0.44, "HSE06": 0.45, "PBEsol": 0.41}, {"member": "Hf_In(+1)", "note": "The In is on or near a site of its own, 3.4 Å from the nearest part of the defect, and has 6 O at 2.17 to 2.24 Å. It was chosen for its initial-state shift. The site of In that holds Hf is of kind 2 of 2, which has 6 O at 2.13 to 2.23 Å in the perfect crystal.", "r²SCAN": 0.45, "HSE06": 0.46, "PBEsol": 0.43}, {"member": "Hg_In(+1)", "note": "The In is on or near a site of its own, 3.4 Å from the nearest part of the defect, and has 6 O at 2.11 to 2.27 Å. It was chosen for its initial-state shift. The site of In that holds Hg is of kind 2 of 2, which has 6 O at 2.13 to 2.23 Å in the perfect crystal.", "r²SCAN": 0.45, "HSE06": 0.52, "PBEsol": 0.41}, {"member": "Hg_In(-1)", "note": "The In is on or near a site of its own, 3.4 Å from the nearest part of the defect, and has 6 O at 2.12 to 2.21 Å. It was chosen for its initial-state shift. The site of In that holds Hg is of kind 2 of 2, which has 6 O at 2.13 to 2.23 Å in the perfect crystal.", "r²SCAN": -0.44, "HSE06": -0.45, "PBEsol": -0.42}, {"member": "Ir_In(0)", "note": "The In is on or near a site of its own, 3.3 Å from the nearest part of the defect, and has 6 O at 2.14 to 2.22 Å. It was chosen for its initial-state shift. The site of In that holds Ir is of kind 1 of 2, which has 6 O at 2.18 Å in the perfect crystal.", "r²SCAN": -0.14, "HSE06": -0.11, "PBEsol": -0.15}, {"member": "Li_In(-2)", "note": "The In is on or near a site of its own, 3.4 Å from the nearest part of the defect, and has 6 O at 2.12 to 2.23 Å. It was chosen for its initial-state shift. The site of In that holds Li is of kind 2 of 2, which has 6 O at 2.13 to 2.23 Å in the perfect crystal.", "r²SCAN": -0.87, "HSE06": -0.89, "PBEsol": -0.83}, {"member": "Li_In(0)", "note": "The In is on or near a site of its own, 3.4 Å from the nearest part of the defect, and has 5 O at 2.09 to 2.21 Å. The site of In that holds Li is of kind 2 of 2, which has 6 O at 2.13 to 2.23 Å in the perfect crystal. Another In's initial-state shift in r²SCAN is the other way, -0.26 eV against this one's +0.17.", "r²SCAN": 0.13, "HSE06": 0.16, "PBEsol": 0.14}, {"member": "Mg_In(-1)", "note": "The In is on or near a site of its own, 3.3 Å from the nearest part of the defect, and has 6 O at 2.14 to 2.23 Å. It was chosen for its initial-state shift. The site of In that holds Mg is of kind 1 of 2, which has 6 O at 2.18 Å in the perfect crystal.", "r²SCAN": -0.42, "HSE06": -0.43, "PBEsol": -0.4}, {"member": "Mo_In(+3)", "note": "The In is on or near a site of its own, 3.5 Å from the nearest part of the defect, and has 6 O at 2.13 to 2.42 Å. It was chosen for its initial-state shift. The site of In that holds Mo is of kind 2 of 2, which has 6 O at 2.13 to 2.23 Å in the perfect crystal.", "r²SCAN": 1.19, "HSE06": 1.23, "PBEsol": 1.13}, {"member": "Na_In(-2)", "note": "The In is on or near a site of its own, 3.3 Å from the nearest part of the defect, and has 6 O at 2.12 to 2.28 Å. It was chosen for its initial-state shift. The site of In that holds Na is of kind 1 of 2, which has 6 O at 2.18 Å in the perfect crystal.", "r²SCAN": -0.85, "HSE06": -0.87, "PBEsol": -0.81}, {"member": "Na_In(0)", "note": "The In is on or near a site of its own, 3.4 Å from the nearest part of the defect, and has 5 O at 2.08 to 2.21 Å. The site of In that holds Na is of kind 2 of 2, which has 6 O at 2.13 to 2.23 Å in the perfect crystal. Another In's initial-state shift in r²SCAN is the other way, -0.24 eV against this one's +0.18.", "r²SCAN": 0.14, "HSE06": 0.17, "PBEsol": 0.14}, {"member": "Nb_In(+2)", "note": "The In is on or near a site of its own, 3.4 Å from the nearest part of the defect, and has 6 O at 2.15 to 2.32 Å. It was chosen for its initial-state shift. The site of In that holds Nb is of kind 2 of 2, which has 6 O at 2.13 to 2.23 Å in the perfect crystal.", "r²SCAN": 0.83, "HSE06": 0.85, "PBEsol": 0.79}, {"member": "Ni_In(+1)", "note": "The In is on or near a site of its own, 3.8 Å from the nearest part of the defect, and has 6 O at 2.11 to 2.23 Å. It was chosen for its initial-state shift. The site of In that holds Ni is of kind 1 of 2, which has 6 O at 2.18 Å in the perfect crystal.", "r²SCAN": 0.34, "HSE06": 0.35, "PBEsol": 0.32}, {"member": "P_In(+2)", "note": "The In is on or near a site of its own, 3.8 Å from the nearest part of the defect, and has 6 O at 2.08 to 2.60 Å. The site of In that holds P is of kind 2 of 2, which has 6 O at 2.13 to 2.23 Å in the perfect crystal.", "r²SCAN": 0.98, "HSE06": 1.0, "PBEsol": 0.92}, {"member": "Pb_In(+1)", "note": "The In is on or near a site of its own, 3.4 Å from the nearest part of the defect, and has 6 O at 2.11 to 2.26 Å. It was chosen for its initial-state shift. The site of In that holds Pb is of kind 2 of 2, which has 6 O at 2.13 to 2.23 Å in the perfect crystal.", "r²SCAN": 0.41, "HSE06": 0.42, "PBEsol": 0.39}, {"member": "Pd_In(+1)", "note": "The In is on or near a site of its own, 3.8 Å from the nearest part of the defect, and has 6 O at 2.11 to 2.22 Å. It was chosen for its initial-state shift. The site of In that holds Pd is of kind 1 of 2, which has 6 O at 2.18 Å in the perfect crystal.", "r²SCAN": 0.34, "HSE06": 0.34, "PBEsol": 0.33}, {"member": "Pt_In(+1)", "note": "The In is on or near a site of its own, 3.8 Å from the nearest part of the defect, and has 6 O at 2.12 to 2.22 Å. It was chosen for its initial-state shift. The site of In that holds Pt is of kind 1 of 2, which has 6 O at 2.18 Å in the perfect crystal.", "r²SCAN": 0.35, "HSE06": 0.36, "PBEsol": 0.34}, {"member": "Re_In(+4)", "note": "The In is on or near a site of its own, 3.5 Å from the nearest part of the defect, and has 6 O at 2.11 to 2.48 Å. The site of In that holds Re is of kind 2 of 2, which has 6 O at 2.13 to 2.23 Å in the perfect crystal.", "r²SCAN": 1.56, "HSE06": 1.62, "PBEsol": 1.48}, {"member": "Rh_In(0)", "note": "The In is on or near a site of its own, 3.3 Å from the nearest part of the defect, and has 6 O at 2.14 to 2.22 Å. It was chosen for its initial-state shift. The site of In that holds Rh is of kind 1 of 2, which has 6 O at 2.18 Å in the perfect crystal.", "r²SCAN": -0.1, "HSE06": -0.09, "PBEsol": -0.11}, {"member": "Sb_In(+2)", "note": "The In is on or near a site of its own, 3.4 Å from the nearest part of the defect, and has 6 O at 2.10 to 2.33 Å. It was chosen for its initial-state shift. The site of In that holds Sb is of kind 1 of 2, which has 6 O at 2.18 Å in the perfect crystal.", "r²SCAN": 0.86, "HSE06": 0.88, "PBEsol": 0.82}, {"member": "Sc_In(0)", "note": "The In is on or near a site of its own, 3.4 Å from the nearest part of the defect, and has 6 O at 2.13 to 2.24 Å. It was chosen for its initial-state shift. The site of In that holds Sc is of kind 2 of 2, which has 6 O at 2.13 to 2.23 Å in the perfect crystal.", "r²SCAN": -0.02, "HSE06": -0.02, "PBEsol": -0.02}, {"member": "Si_In(+1)", "note": "The In is on or near a site of its own, 3.3 Å from the nearest part of the defect, and has 6 O at 2.11 to 2.31 Å. It was chosen for its initial-state shift. The site of In that holds Si is of kind 1 of 2, which has 6 O at 2.18 Å in the perfect crystal.", "r²SCAN": 0.46, "HSE06": 0.47, "PBEsol": 0.43}, {"member": "Sn_In(+1)", "note": "The In is on or near a site of its own, 3.4 Å from the nearest part of the defect, and has 6 O at 2.12 to 2.27 Å. It was chosen for its initial-state shift. The site of In that holds Sn is of kind 1 of 2, which has 6 O at 2.18 Å in the perfect crystal.", "r²SCAN": 0.43, "HSE06": 0.44, "PBEsol": 0.41}, {"member": "Ta_In(+2)", "note": "The In is on or near a site of its own, 3.4 Å from the nearest part of the defect, and has 6 O at 2.15 to 2.31 Å. It was chosen for its initial-state shift. The site of In that holds Ta is of kind 2 of 2, which has 6 O at 2.13 to 2.23 Å in the perfect crystal.", "r²SCAN": 0.85, "HSE06": 0.87, "PBEsol": 0.8}, {"member": "Ti_In(+1)", "note": "The In is on or near a site of its own, 3.4 Å from the nearest part of the defect, and has 6 O at 2.16 to 2.28 Å. It was chosen for its initial-state shift. The site of In that holds Ti is of kind 2 of 2, which has 6 O at 2.13 to 2.23 Å in the perfect crystal.", "r²SCAN": 0.4, "HSE06": 0.42, "PBEsol": 0.38}, {"member": "V_In(+2)", "note": "The In is on or near a site of its own, 3.8 Å from the nearest part of the defect, and has 6 O at 2.10 to 2.33 Å. It was chosen for its initial-state shift. The site of In that holds V is of kind 2 of 2, which has 6 O at 2.13 to 2.23 Å in the perfect crystal.", "r²SCAN": 0.77, "HSE06": 0.78, "PBEsol": 0.73}, {"member": "W_In(+3)", "note": "The In is on or near a site of its own, 3.4 Å from the nearest part of the defect, and has 6 O at 2.13 to 2.40 Å. It was chosen for its initial-state shift. The site of In that holds W is of kind 2 of 2, which has 6 O at 2.13 to 2.23 Å in the perfect crystal.", "r²SCAN": 1.22, "HSE06": 1.26, "PBEsol": 1.16}, {"member": "Y_In(0)", "note": "The In is on or near a site of its own, 5.1 Å from the nearest part of the defect, and has 6 O at 2.13 to 2.23 Å. It was chosen for its initial-state shift. The site of In that holds Y is of kind 2 of 2, which has 6 O at 2.13 to 2.23 Å in the perfect crystal.", "r²SCAN": -0.04, "HSE06": -0.04, "PBEsol": -0.03}, {"member": "Zn_In(-1)", "note": "The In is on or near a site of its own, 3.3 Å from the nearest part of the defect, and has 6 O at 2.14 to 2.24 Å. It was chosen for its initial-state shift. The site of In that holds Zn is of kind 1 of 2, which has 6 O at 2.18 Å in the perfect crystal.", "r²SCAN": -0.44, "HSE06": -0.45, "PBEsol": -0.42}, {"member": "Zr_In(+1)", "note": "The In is on or near a site of its own, 3.4 Å from the nearest part of the defect, and has 6 O at 2.16 to 2.24 Å. It was chosen for its initial-state shift. The site of In that holds Zr is of kind 2 of 2, which has 6 O at 2.13 to 2.23 Å in the perfect crystal.", "r²SCAN": 0.44, "HSE06": 0.45, "PBEsol": 0.42}], "agreement": {"margin": 0.1, "all methods": {"on_each_member's_sign": {"agree": 36, "disagree": 0, "too_close_to_tell": 5}, "on_each_pair's_order": {"agree": 712, "disagree": 0, "too_close_to_tell": 108}}, "HSE06 against r²SCAN": {"on_each_member's_sign": {"agree": 36, "disagree": 0, "too_close_to_tell": 5}, "on_each_pair's_order": {"agree": 719, "disagree": 0, "too_close_to_tell": 101}, "mean_difference": 0.0137, "mean_absolute_difference_as_percent_of_the_mean_size": 3.6, "mean_absolute_difference_in_changes_between_members_as_percent_of_their_mean_size": 3.6}, "PBEsol against r²SCAN": {"on_each_member's_sign": {"agree": 36, "disagree": 0, "too_close_to_tell": 5}, "on_each_pair's_order": {"agree": 715, "disagree": 0, "too_close_to_tell": 105}, "mean_difference": -0.0137, "mean_absolute_difference_as_percent_of_the_mean_size": 5.3, "mean_absolute_difference_in_changes_between_members_as_percent_of_their_mean_size": 5.3}}}, {"quantity": "the O 1s shift of any O that is bonded to H, or else of the defect's own O, or else of the one whose bonds it changes most, or if our count of bonds finds none, of the one within 5.5 Å that has the largest initial-state shift, against its own site in the perfect crystal (or, if it's on none, the mean of the sites), in eV", "methods_and_checks": ["Each is a ΔSCF shift in VASP, with a whole core hole, on r²SCAN's structure in a cell of 160 sites, and is positive for a higher binding energy. A small v is a vacancy. This method missed its lab check: r²SCAN's shifts of hosts' atoms were a mean 56% off those measured for the same bonds at surfaces, at interfaces and in films, mostly too large at charged defects and too small at neutral ones, and its shifts of guests were 89% off. That of Si–H in silicon had the wrong sign, and no metal's line was checked."], "members": [{"member": "Ag_In(0)", "note": "The O is on or near a site of its own, 2.0 Å from the nearest part of the defect, and has 1 Ag at 2.00 Å and 3 In at 2.22 to 2.25 Å. The site of In that holds Ag is of kind 2 of 2, which has 6 O at 2.13 to 2.23 Å in the perfect crystal. Another O shifts the other way, by -0.62 eV in r²SCAN.", "r²SCAN": 0.22, "HSE06": 0.3, "PBEsol": 0.23}, {"member": "Al_In(0)", "note": "The O is on or near a site of its own, 2.0 Å from the nearest part of the defect, and has 1 Al at 1.98 Å and 3 In at 2.16 to 2.24 Å. The site of In that holds Al is of kind 1 of 2, which has 6 O at 2.18 Å in the perfect crystal.", "r²SCAN": -0.1, "HSE06": -0.12, "PBEsol": -0.09}, {"member": "As_In(+2)", "note": "The O is on or near a site of its own, 1.9 Å from the nearest part of the defect, and has 1 As at 1.88 Å and 3 In at 2.25 to 2.35 Å. The site of In that holds As is of kind 1 of 2, which has 6 O at 2.18 Å in the perfect crystal.", "r²SCAN": 1.26, "HSE06": 1.28, "PBEsol": 1.17}, {"member": "Au_In(+2)", "note": "The O is on or near a site of its own, 2.0 Å from the nearest part of the defect, and has 1 Au at 2.03 Å and 3 In at 2.23 to 2.29 Å. The site of In that holds Au is of kind 1 of 2, which has 6 O at 2.18 Å in the perfect crystal.", "r²SCAN": 1.33, "HSE06": 1.43, "PBEsol": 1.3}, {"member": "Au_In(0)", "note": "The O is on or near a site of its own, 2.0 Å from the nearest part of the defect, and has 1 Au at 1.99 Å and 3 In at 2.22 to 2.25 Å. The site of In that holds Au is of kind 2 of 2, which has 6 O at 2.13 to 2.23 Å in the perfect crystal. Another O shifts the other way, by -0.70 eV in r²SCAN.", "r²SCAN": 0.59, "HSE06": 0.64, "PBEsol": 0.61}, {"member": "Be_In(-1)", "note": "The O is on or near a site of its own, 1.6 Å from the nearest part of the defect, and has 1 Be at 1.62 Å and 3 In at 2.22 to 2.31 Å. The site of In that holds Be is of kind 2 of 2, which has 6 O at 2.13 to 2.23 Å in the perfect crystal.", "r²SCAN": -0.26, "HSE06": -0.28, "PBEsol": -0.27}, {"member": "Bi_In(+2)", "note": "The O is on or near a site of its own, 2.1 Å from the nearest part of the defect, and has 1 Bi at 2.12 Å and 3 In at 2.20 to 2.30 Å. The site of In that holds Bi is of kind 1 of 2, which has 6 O at 2.18 Å in the perfect crystal.", "r²SCAN": 1.26, "HSE06": 1.33, "PBEsol": 1.17}, {"member": "Bi_In(0)", "note": "The O is on or near a site of its own, 2.3 Å from the nearest part of the defect, and has 3 In at 2.13 to 2.23 Å and 1 Bi at 2.33 Å. The site of In that holds Bi is of kind 2 of 2, which has 6 O at 2.13 to 2.23 Å in the perfect crystal.", "r²SCAN": -0.1, "HSE06": -0.13, "PBEsol": -0.04}, {"member": "Ca_In(-1)", "note": "The O is on or near a site of its own, 2.3 Å from the nearest part of the defect, and has 3 In at 2.09 to 2.20 Å and 1 Ca at 2.31 Å. The site of In that holds Ca is of kind 1 of 2, which has 6 O at 2.18 Å in the perfect crystal.", "r²SCAN": -0.68, "HSE06": -0.7, "PBEsol": -0.65}, {"member": "Cd_In(-1)", "note": "The O is on or near a site of its own, 2.3 Å from the nearest part of the defect, and has 3 In at 2.11 to 2.17 Å and 1 Cd at 2.35 Å. The site of In that holds Cd is of kind 2 of 2, which has 6 O at 2.13 to 2.23 Å in the perfect crystal.", "r²SCAN": -0.66, "HSE06": -0.67, "PBEsol": -0.62}, {"member": "Ga_In(0)", "note": "The O is on or near a site of its own, 2.0 Å from the nearest part of the defect, and has 1 Ga at 2.05 Å and 3 In at 2.15 to 2.23 Å. The site of In that holds Ga is of kind 1 of 2, which has 6 O at 2.18 Å in the perfect crystal.", "r²SCAN": -0.06, "HSE06": -0.07, "PBEsol": -0.05}, {"member": "Ge_In(+1)", "note": "The O is on or near a site of its own, 2.0 Å from the nearest part of the defect, and has 1 Ge at 1.95 Å and 3 In at 2.20 to 2.29 Å. The site of In that holds Ge is of kind 1 of 2, which has 6 O at 2.18 Å in the perfect crystal.", "r²SCAN": 0.58, "HSE06": 0.59, "PBEsol": 0.55}, {"member": "Hf_In(+1)", "note": "The O is on or near a site of its own, 2.1 Å from the nearest part of the defect, and has 1 Hf at 2.08 Å and 3 In at 2.19 to 2.30 Å. The site of In that holds Hf is of kind 2 of 2, which has 6 O at 2.13 to 2.23 Å in the perfect crystal.", "r²SCAN": 0.62, "HSE06": 0.62, "PBEsol": 0.58}, {"member": "Hg_In(-1)", "note": "The O is on or near a site of its own, 2.4 Å from the nearest part of the defect, and has 3 In at 2.09 to 2.17 Å and 1 Hg at 2.41 Å. The site of In that holds Hg is of kind 2 of 2, which has 6 O at 2.13 to 2.23 Å in the perfect crystal.", "r²SCAN": -0.71, "HSE06": -0.71, "PBEsol": -0.66}, {"member": "Ir_In(0)", "note": "The O is on or near a site of its own, 2.1 Å from the nearest part of the defect, and has 1 Ir at 2.09 Å and 3 In at 2.16 to 2.22 Å. The site of In that holds Ir is of kind 1 of 2, which has 6 O at 2.18 Å in the perfect crystal.", "r²SCAN": 0.12, "HSE06": 0.11, "PBEsol": 0.23}, {"member": "Li_In(-2)", "note": "The O is on or near a site of its own, 2.1 Å from the nearest part of the defect, and has 1 Li at 2.06 Å and 3 In at 2.13 to 2.17 Å. The site of In that holds Li is of kind 2 of 2, which has 6 O at 2.13 to 2.23 Å in the perfect crystal.", "r²SCAN": -1.28, "HSE06": -1.31, "PBEsol": -1.22}, {"member": "Li_In(0)", "note": "The O is on or near a site of its own, 2.1 Å from the nearest part of the defect, and has 1 O at 1.51 Å, 1 Li at 2.10 Å and 2 In at 2.32 to 2.36 Å. The site of In that holds Li is of kind 2 of 2, which has 6 O at 2.13 to 2.23 Å in the perfect crystal.", "r²SCAN": 1.8, "HSE06": 1.87, "PBEsol": 1.67}, {"member": "Mg_In(-1)", "note": "The O is on or near a site of its own, 2.1 Å from the nearest part of the defect, and has 3 In at 2.11 to 2.20 Å and 1 Mg at 2.15 Å. The site of In that holds Mg is of kind 1 of 2, which has 6 O at 2.18 Å in the perfect crystal.", "r²SCAN": -0.69, "HSE06": -0.72, "PBEsol": -0.66}, {"member": "Mo_In(+3)", "note": "The O is on or near a site of its own, 1.9 Å from the nearest part of the defect, and has 1 Mo at 1.86 Å and 3 In at 2.36 to 2.44 Å. The site of In that holds Mo is of kind 2 of 2, which has 6 O at 2.13 to 2.23 Å in the perfect crystal.", "r²SCAN": 1.93, "HSE06": 2.04, "PBEsol": 1.79}, {"member": "Na_In(-2)", "note": "The O is on or near a site of its own, 2.3 Å from the nearest part of the defect, and has 3 In at 2.07 to 2.16 Å and 1 Na at 2.34 Å. The site of In that holds Na is of kind 1 of 2, which has 6 O at 2.18 Å in the perfect crystal.", "r²SCAN": -1.25, "HSE06": -1.3, "PBEsol": -1.2}, {"member": "Na_In(0)", "note": "The O is on or near a site of its own, 2.2 Å from the nearest part of the defect, and has 1 O at 1.51 Å, 1 Na at 2.22 Å and 2 In at 2.29 to 2.32 Å. The site of In that holds Na is of kind 2 of 2, which has 6 O at 2.13 to 2.23 Å in the perfect crystal.", "r²SCAN": 1.86, "HSE06": 1.95, "PBEsol": 1.72}, {"member": "Nb_In(+2)", "note": "The O is on or near a site of its own, 2.0 Å from the nearest part of the defect, and has 1 Nb at 1.96 Å and 3 In at 2.27 to 2.37 Å. The site of In that holds Nb is of kind 2 of 2, which has 6 O at 2.13 to 2.23 Å in the perfect crystal.", "r²SCAN": 1.21, "HSE06": 1.25, "PBEsol": 1.13}, {"member": "Ni_In(+1)", "note": "The O is on or near a site of its own, 1.9 Å from the nearest part of the defect, and has 1 Ni at 1.94 Å and 3 In at 2.21 to 2.27 Å. The site of In that holds Ni is of kind 1 of 2, which has 6 O at 2.18 Å in the perfect crystal.", "r²SCAN": 0.32, "HSE06": 0.37, "PBEsol": 0.33}, {"member": "P_In(+2)", "note": "The O is on or near a site of its own, 1.6 Å from the nearest part of the defect, and has 1 P at 1.56 Å. The site of In that holds P is of kind 2 of 2, which has 6 O at 2.13 to 2.23 Å in the perfect crystal.", "r²SCAN": 1.86, "HSE06": 1.86, "PBEsol": 1.65}, {"member": "Pb_In(+1)", "note": "The O is on or near a site of its own, 2.1 Å from the nearest part of the defect, and has 1 Pb at 2.14 Å and 3 In at 2.21 to 2.26 Å. The site of In that holds Pb is of kind 2 of 2, which has 6 O at 2.13 to 2.23 Å in the perfect crystal.", "r²SCAN": 0.62, "HSE06": 0.66, "PBEsol": 0.58}, {"member": "Pd_In(+1)", "note": "The O is on or near a site of its own, 2.0 Å from the nearest part of the defect, and has 1 Pd at 2.03 Å and 3 In at 2.19 to 2.26 Å. The site of In that holds Pd is of kind 1 of 2, which has 6 O at 2.18 Å in the perfect crystal.", "r²SCAN": 0.56, "HSE06": 0.6, "PBEsol": 0.59}, {"member": "Pt_In(+1)", "note": "The O is on or near a site of its own, 2.0 Å from the nearest part of the defect, and has 1 Pt at 2.04 Å and 3 In at 2.20 to 2.26 Å. The site of In that holds Pt is of kind 1 of 2, which has 6 O at 2.18 Å in the perfect crystal.", "r²SCAN": 0.76, "HSE06": 0.79, "PBEsol": 0.79}, {"member": "Re_In(+4)", "note": "The O is on or near a site of its own, 1.8 Å from the nearest part of the defect, and has 1 Re at 1.83 Å and 3 In at 2.38 to 2.49 Å. The site of In that holds Re is of kind 2 of 2, which has 6 O at 2.13 to 2.23 Å in the perfect crystal.", "r²SCAN": 2.7, "HSE06": 2.89, "PBEsol": 2.5}, {"member": "Rh_In(0)", "note": "The O is on or near a site of its own, 2.1 Å from the nearest part of the defect, and has 1 Rh at 2.08 Å and 3 In at 2.16 to 2.22 Å. The site of In that holds Rh is of kind 1 of 2, which has 6 O at 2.18 Å in the perfect crystal.", "r²SCAN": 0.0, "HSE06": -0.01, "PBEsol": 0.07}, {"member": "Sb_In(+2)", "note": "The O is on or near a site of its own, 2.0 Å from the nearest part of the defect, and has 1 Sb at 2.01 Å and 3 In at 2.22 to 2.33 Å. The site of In that holds Sb is of kind 1 of 2, which has 6 O at 2.18 Å in the perfect crystal.", "r²SCAN": 1.38, "HSE06": 1.41, "PBEsol": 1.28}, {"member": "Sc_In(0)", "note": "The O is on or near a site of its own, 2.2 Å from the nearest part of the defect, and has 3 In at 2.13 to 2.20 Å and 1 Sc at 2.20 Å. The site of In that holds Sc is of kind 2 of 2, which has 6 O at 2.13 to 2.23 Å in the perfect crystal.", "r²SCAN": -0.11, "HSE06": -0.11, "PBEsol": -0.11}, {"member": "Si_In(+1)", "note": "The O is on or near a site of its own, 1.9 Å from the nearest part of the defect, and has 1 Si at 1.86 Å and 3 In at 2.22 to 2.31 Å. The site of In that holds Si is of kind 1 of 2, which has 6 O at 2.18 Å in the perfect crystal.", "r²SCAN": 0.51, "HSE06": 0.5, "PBEsol": 0.49}, {"member": "Sn_In(+1)", "note": "The O is on or near a site of its own, 2.1 Å from the nearest part of the defect, and has 1 Sn at 2.09 Å and 3 In at 2.17 to 2.27 Å. The site of In that holds Sn is of kind 1 of 2, which has 6 O at 2.18 Å in the perfect crystal.", "r²SCAN": 0.68, "HSE06": 0.7, "PBEsol": 0.64}, {"member": "Ta_In(+2)", "note": "The O is on or near a site of its own, 2.0 Å from the nearest part of the defect, and has 1 Ta at 1.97 Å and 3 In at 2.25 to 2.37 Å. The site of In that holds Ta is of kind 2 of 2, which has 6 O at 2.13 to 2.23 Å in the perfect crystal.", "r²SCAN": 1.27, "HSE06": 1.29, "PBEsol": 1.18}, {"member": "Ti_In(+1)", "note": "The O is on or near a site of its own, 2.0 Å from the nearest part of the defect, and has 1 Ti at 1.97 Å and 3 In at 2.22 to 2.32 Å. The site of In that holds Ti is of kind 2 of 2, which has 6 O at 2.13 to 2.23 Å in the perfect crystal.", "r²SCAN": 0.41, "HSE06": 0.44, "PBEsol": 0.38}, {"member": "V_In(+2)", "note": "The O is on or near a site of its own, 1.8 Å from the nearest part of the defect, and has 1 V at 1.80 Å and 3 In at 2.36 to 2.38 Å. The site of In that holds V is of kind 2 of 2, which has 6 O at 2.13 to 2.23 Å in the perfect crystal.", "r²SCAN": 1.11, "HSE06": 1.18, "PBEsol": 1.0}, {"member": "W_In(+3)", "note": "The O is on or near a site of its own, 1.9 Å from the nearest part of the defect, and has 1 W at 1.88 Å and 3 In at 2.32 to 2.43 Å. The site of In that holds W is of kind 2 of 2, which has 6 O at 2.13 to 2.23 Å in the perfect crystal.", "r²SCAN": 1.99, "HSE06": 2.06, "PBEsol": 1.84}, {"member": "Y_In(0)", "note": "The O is on or near a site of its own, 2.2 Å from the nearest part of the defect, and has 3 In at 2.16 to 2.24 Å and 1 Y at 2.20 Å. The site of In that holds Y is of kind 2 of 2, which has 6 O at 2.13 to 2.23 Å in the perfect crystal.", "r²SCAN": -0.09, "HSE06": -0.09, "PBEsol": -0.09}, {"member": "Zn_In(-1)", "note": "The O is on or near a site of its own, 2.2 Å from the nearest part of the defect, and has 3 In at 2.11 to 2.20 Å and 1 Zn at 2.17 Å. The site of In that holds Zn is of kind 1 of 2, which has 6 O at 2.18 Å in the perfect crystal.", "r²SCAN": -0.68, "HSE06": -0.7, "PBEsol": -0.63}, {"member": "Zr_In(+1)", "note": "The O is on or near a site of its own, 2.1 Å from the nearest part of the defect, and has 1 Zr at 2.10 Å and 3 In at 2.19 to 2.30 Å. The site of In that holds Zr is of kind 2 of 2, which has 6 O at 2.13 to 2.23 Å in the perfect crystal.", "r²SCAN": 0.58, "HSE06": 0.6, "PBEsol": 0.55}], "agreement": {"margin": 0.1, "all methods": {"on_each_member's_sign": {"agree": 35, "disagree": 0, "too_close_to_tell": 5}, "on_each_pair's_order": {"agree": 701, "disagree": 0, "too_close_to_tell": 79}}, "HSE06 against r²SCAN": {"on_each_member's_sign": {"agree": 35, "disagree": 0, "too_close_to_tell": 5}, "on_each_pair's_order": {"agree": 705, "disagree": 0, "too_close_to_tell": 75}, "mean_difference": 0.0245, "mean_absolute_difference_as_percent_of_the_mean_size": 4.4, "mean_absolute_difference_in_changes_between_members_as_percent_of_their_mean_size": 4.8}, "PBEsol against r²SCAN": {"on_each_member's_sign": {"agree": 35, "disagree": 0, "too_close_to_tell": 5}, "on_each_pair's_order": {"agree": 704, "disagree": 0, "too_close_to_tell": 76}, "mean_difference": -0.0283, "mean_absolute_difference_as_percent_of_the_mean_size": 7.2, "mean_absolute_difference_in_changes_between_members_as_percent_of_their_mean_size": 8.0}}}]}